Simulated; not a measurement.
{"material": "R-3 NiTiO₃(10-11) on I-42m Zr₃GeO₈(001)", "family": "junctions of semiconductors and insulators", "design": {"substrate": "Zr3GeO8", "film": "NiTiO3", "fit": 1}, "method": "One abrupt interface between two stoichiometric slabs in vacuum, at 0 K, with the film strained to the substrate. Indices are on the axes of each space group's standard setting. Each crystal was relaxed beforehand in r²SCAN+rVV10 in VASP. The learned potential PET-MAD ranked its faces and endings, and with D3 chose the arrangement, and but for magnetic metals and some other magnets set the film's thinning and inner displacements and each slab's far face, which DFT holds as they are. r²SCAN+rVV10 in our DFT code (PAW, 480 eV, dipole correction) relaxed up to 6 Å on each side of the interface, and the same atoms of each slab alone, for up to three pairs of endings. The values are those of the pair with the highest work of separation less the cost of its two cuts, which is the potential's less what the bare slabs gain in DFT. Band edges are those of the unstrained bulk crystals in HSE06, plus any spin–orbit shift from r²SCAN in VASP, lined up by the atoms' potentials in each slab's middle, and followed to the interface along any field there.", "check_against_measurements": {"summary": "The valence offsets were compared with published measurements on 103 pairs, whatever face was measured, and the conduction offsets on 40, many of them derived from measured gaps. They were 0.91 and 0.93 eV off (root mean square). Half of the valence offsets were within 0.38 eV, but 19 missed by over 1 eV, and the worst by 3.9 eV. Sorted afterwards, those with a face that is said to be made neutral by a partly filled plane, or with a warning of a field, did no better than predicting no change, and those with a gap of over 6 eV were about 1.2 eV off. The work and the dipole are unchecked. About a fifth of the library was added after this comparison: most of its magnets, ordered alloys and semimetals, every crystal of over 24 atoms, and those with Pr, Nd or a noble gas.", "properties": {"valence offset": {"bar": "missed, with a mean error in a change of 0.92 eV, against a bar of 0.35 and 1.76 for predicting no change", "least_change_taken_as_resolved": "0.95 eV"}, "conduction offset": {"bar": "missed, with a mean error in a change of 0.70 eV, against a bar of 0.35 and 1.42 for predicting no change", "least_change_taken_as_resolved": "0.95 eV"}}}, "known_limit": "Our DFT code often warns that a k-mesh, which is shifted off Γ, lacks the crystal's symmetry. For 107 bulk crystals with that warning, the HSE06 gaps were within 0.1 eV of VASP's. Its effect on the slabs is untested.", "warnings": ["HSE06 can miss a magnet's gap by over 1 eV. It makes those of iron(III)'s and chromium(III)'s oxides too wide, and those of manganese(II)'s compounds too narrow.", "Nothing tests how far the two crystals would react in time, or whether this interface could be grown. Other faces, endings or oxygen contents can give very different values."], "substrate": {"formula": "Zr3GeO8", "space_group": "I-42m", "lattice_lengths_A": [5.009, 5.009, 10.454], "face": "(001)", "cells_in_the_ending": 1, "outer_planes_before_relaxing": "O₂, ZrGe at 0.9 Å, O₂ at 1.9 Å, O₂ at 2.6 Å", "on_the_relaxed_bare_face": "each element's outermost atom lies at a depth of 0.0 Å for O, 0.7 Å for Ge and 0.9 Å for Zr", "hse06_gap_eV": 5.72, "r2scan_rvv10_gap_without_spin_orbit_coupling_eV": 4.58, "spin_orbit_coupling_included": true, "bare_ionisation_energy_eV": 8.66, "bare_electron_affinity_eV": 2.94}, "film": {"formula": "NiTiO3", "space_group": "R-3", "lattice_lengths_A": [5.018, 5.018, 13.658], "face": "(10-11)", "cells_in_the_ending": 1, "outer_planes_before_relaxing": "O₂, Ni₂ at 0.4 Å, O₂ at 0.8 Å, Ti₂ at 1.2 Å", "on_the_relaxed_bare_face": "each element's outermost atom lies at a depth of 0.0 Å for O, 0.5 Å for Ni and 1.1 Å for Ti", "note": "The lattice lengths are the unstrained crystal's, and the bare levels the strained film's.", "hse06_gap_eV": 4.17, "r2scan_rvv10_gap_without_spin_orbit_coupling_eV": 2.34, "spin_orbit_coupling_included": false, "bare_ionisation_energy_eV": 7.33, "bare_electron_affinity_eV": 3.17}, "fit": "1 cell of NiTiO₃(10-11) on 2 of Zr₃GeO₈(001), with [1-210] along [100], in 50.2 Å² and 196 atoms; the film is strained by +4.8% and −0.2% in the plane and −0.5% along its normal", "values": {"valence_offset_eV": 1.01, "conduction_offset_eV": -0.54, "work_of_separation_J_per_m2": 1.59, "shortest_distance_across_A": 1.96, "interface_dipole_eV": -0.31, "alignment": "straddling (type I), with the lower conduction edge in NiTiO₃ and the higher valence edge in NiTiO₃"}, "standard_errors": {"work_of_separation_J_per_m2": 0.08, "valence_offset_eV": 0.01, "conduction_offset_eV": 0.01, "interface_dipole_eV": 0.08, "shortest_distance_across_A": 0.01}, "definitions": {"valence_offset_eV": "The film's valence edge less the substrate's.", "conduction_offset_eV": "The film's conduction edge less the substrate's.", "work_of_separation_J_per_m2": "The energy to part the interface into two relaxed slabs, with the film still strained.", "shortest_distance_across_A": "The shortest distance between an atom of the substrate and one of the film.", "interface_dipole_eV": "How far joining raises the film's levels against the substrate's, from where a common vacuum level puts them.", "standard_errors": "Rough allowances for tied endings, a field in a slab, charge in r²SCAN's bands or a semimetal's gap on the k-mesh. They aren't statistical, and leave out the method's own error."}, "search": ["the learned potential PET-MAD, with D3's dispersion, relaxed 32 placings of 2 pairs of endings, and has a work of separation of 1.61 J/m² for this one", "Zr₃GeO₈ ends, before relaxing and in one cell of its face, in O₂, ZrGe at 0.9 Å, O₂ at 1.9 Å, O₂ at 2.6 Å", "NiTiO₃ ends, before relaxing and in one cell of its face, in O₂, Ni₂ at 0.4 Å, O₂ at 0.8 Å, Ti₂ at 1.2 Å", "the potential has no spin, and was given Mg in place of Ni"], "other_endings": ["in the same DFT with Zr₃GeO₈ ending in O₂, Zr₂ at 1.0 Å, O₂ at 1.9 Å, O₂ at 2.6 Å, which ranks 0.17 J/m² behind: valence offset +1.02 eV, conduction offset −0.53 eV, dipole −0.47 eV and work of separation 1.42 J/m², with a bare ionisation energy of 8.82 eV for Zr₃GeO₈ and Ni–O nearest across (its joined cell's furthest atom, of O, moved 1.27 Å; less sure, for a rearranged joined cell)", "another pair of endings ties with the first, in this ranking or in the potential's alone, so its values could have come first"], "bonding": "shortest distance across 1.96 Å (Ni–O, the film's atom first); contacts within 1.17 times their covalent radii and 0.7 Å of both atoms' shortest: Ni–O 8.0 per nm² at 1.96–2.15 Å, O–Ge 2.0 per nm² at 1.97 Å, O–Zr 4.0 per nm² at 2.05–2.34 Å, Ti–O 2.0 per nm² at 2.16 Å", "magnetism": ["bulk NiTiO₃ is antiferromagnetic, with 1.6 µB on Ni, which came lowest from 8 collinear starts in VASP's r²SCAN before it was relaxed, by 3 meV for each magnetic atom; longer and non-collinear orders weren't tried, and the real crystal's may differ", "in our DFT code's spheres, which differ from VASP's, its magnetic atoms nearest the interface have 1.6 µB on Ni, against 1.5 µB on Ni at the bare face; inside the slab they have 1.6 µB on Ni", "NiTiO₃'s cells are counted as magnetic ones, and its slab's moments needn't cancel", "with spins started as in the bulk, the joined cell has 0.0 µB, and its parts 0.0"], "moments_of_the_structures_atoms_bohr_magnetons": [-0.0, -0.0, 0.0, 0.0, 0.0, 0.0, 0.0, 0.0, -0.0, 0.0, -0.0, -0.0, 0.0, -0.0, -0.0, 0.0, -0.0, -0.0, -0.0, 0.0, 0.0, 0.0, 0.0, 0.0, 0.0, 0.0, 0.0, -0.0, 0.0, -0.0, 0.0, -0.0, -0.0, -0.0, -0.0, 0.0, 0.0, 0.0, -0.0, -0.0, -0.0, 0.0, 0.0, -0.0, 0.0, -0.0, 0.04, -0.06, -0.0, -0.0, 0.0, 0.0, 0.0, 0.0, -0.0, 0.0, -0.0, 0.0, 0.0, 0.0, -0.0, -0.0, 0.0, 0.0, -0.0, 0.0, -0.0, 0.0, -0.0, 0.0, 0.0, 0.0, -0.0, 0.0, 0.0, 0.0, -0.0, 0.0, -0.0, 0.0, 0.0, 0.0, 0.0, -0.0, -0.0, -0.0, 0.0, -0.0, 0.0, -0.0, -0.0, 0.0, 0.0, -0.0, -0.06, 0.05, -0.05, 0.05, 1.57, -1.57, -0.03, 0.03, -0.02, 0.02, -0.1, 0.1, -0.1, 0.1, -0.03, 0.03, -0.07, 0.07, 1.63, -1.63, -0.07, 0.07, -0.07, 0.07, 1.63, -1.63, -0.07, 0.07, -0.03, 0.03, -0.07, 0.07, -0.08, 0.08, -0.03, 0.03, -0.07, 0.07, 1.63, -1.63, -0.06, 0.06, -0.06, 0.06, 1.63, -1.63, -0.07, 0.07, -0.03, 0.03, -0.07, 0.07, -0.07, 0.07, -0.03, 0.03, -0.07, 0.07, 1.63, -1.63, -0.06, 0.06, -0.06, 0.06, 1.63, -1.63, -0.07, 0.07, -0.04, 0.04, -0.08, 0.08, -0.06, 0.06, -0.03, 0.04, -0.08, 0.07, 1.62, -1.64, -0.07, 0.06, -0.06, 0.07, 1.62, -1.62, -0.08, 0.07, -0.03, 0.03, -0.05, 0.07, -0.09, 0.06, -0.03, 0.03, -0.02, 0.03, 1.59, -1.57, -0.06, 0.07], "structure": {"cell_A": [[5.009, 0.0, 0.0], [0.0, 10.018, 0.0], [0.0, 0.0, 56.0]], "symbols": "O O Zr Zr O O O O Zr Ge O O O O Zr Zr O O O O Zr Ge O O O O Zr Zr O O O O Zr Ge O O O O Zr Zr O O O O Zr Ge O O O O Zr Zr O O O O Zr Ge O O O O Zr Zr O O O O Zr Ge O O O O Zr Zr O O O O Zr Ge O O O O Zr Zr O O O O Zr Ge O O O O Ni Ni O O Ti Ti O O O O Ti Ti O O Ni Ni O O O O Ni Ni O O Ti Ti O O O O Ti Ti O O Ni Ni O O O O Ni Ni O O Ti Ti O O O O Ti Ti O O Ni Ni O O O O Ni Ni O O Ti Ti O O O O Ti Ti O O Ni Ni O O O O Ni Ni O O Ti Ti O O O O Ti Ti O O Ni Ni O O", "substrate_atoms": 96, "positions_from_the_learned_potential_A": [[1.16, 1.18, 7.38], [3.84, 3.85, 7.38], [5.0, 2.51, 8.34], [2.5, 0.01, 8.34], [3.5, 1.51, 9.23], [1.5, 3.51, 9.23], [1.07, 1.08, 10.06], [3.94, 3.93, 10.06], [2.5, 2.51, 10.95], [5.01, 0.0, 10.97], [1.08, 3.93, 11.88], [3.93, 1.08, 11.88], [3.49, 3.49, 12.63], [1.52, 1.52, 12.63], [2.5, 0.0, 13.58], [0.0, 2.5, 13.58], [0.99, 4.02, 14.53], [4.02, 0.99, 14.53], [3.57, 3.57, 15.25], [1.44, 1.44, 15.25], [0.0, 0.0, 16.19], [2.5, 2.5, 16.19], [3.57, 1.44, 17.13], [1.44, 3.57, 17.13], [0.99, 0.99, 17.85], [4.02, 4.02, 17.85], [0.0, 2.5, 18.8], [2.5, 0.0, 18.8], [3.49, 1.52, 19.76], [1.52, 3.49, 19.76], [1.07, 1.07, 20.48], [3.94, 3.94, 20.48], [2.5, 2.5, 21.42], [0.0, 0.0, 21.42], [1.1, 3.96, 22.33], [3.9, 1.04, 22.34], [3.47, 3.41, 23.18], [1.49, 1.53, 23.06], [2.52, 0.02, 23.95], [4.97, 2.39, 24.09], [0.96, 3.92, 24.93], [4.23, 0.68, 24.89], [3.7, 3.22, 26.1], [1.64, 1.26, 25.7], [0.36, 9.88, 26.62], [2.53, 2.14, 27.01], [3.86, 0.91, 27.48], [1.36, 3.47, 27.44], [1.16, 6.19, 7.38], [3.84, 8.86, 7.38], [5.0, 7.52, 8.34], [2.5, 5.02, 8.34], [3.5, 6.52, 9.23], [1.5, 8.52, 9.23], [1.07, 6.09, 10.06], [3.94, 8.94, 10.06], [2.5, 7.51, 10.95], [5.01, 5.01, 10.97], [1.08, 8.94, 11.88], [3.93, 6.09, 11.88], [3.49, 8.5, 12.63], [1.52, 6.53, 12.63], [2.5, 5.01, 13.58], [0.0, 7.51, 13.58], [0.99, 9.03, 14.53], [4.02, 5.99, 14.53], [3.57, 8.58, 15.25], [1.44, 6.44, 15.25], [0.0, 5.01, 16.19], [2.5, 7.51, 16.19], [3.57, 6.44, 17.13], [1.44, 8.58, 17.13], [0.99, 5.99, 17.85], [4.02, 9.03, 17.85], [0.0, 7.51, 18.8], [2.5, 5.01, 18.8], [3.49, 6.53, 19.76], [1.52, 8.5, 19.76], [1.07, 6.08, 20.48], [3.94, 8.95, 20.48], [2.5, 7.51, 21.42], [0.0, 5.01, 21.42], [1.1, 8.99, 22.35], [3.91, 6.03, 22.37], [3.51, 8.43, 23.15], [1.48, 6.53, 23.07], [2.39, 4.97, 23.96], [4.98, 7.42, 24.13], [1.26, 8.82, 24.98], [3.92, 5.82, 25.0], [3.99, 8.21, 26.01], [1.33, 6.32, 25.72], [4.93, 4.79, 26.62], [2.53, 7.32, 26.59], [3.12, 6.03, 27.65], [1.82, 8.59, 27.56], [2.88, 9.6, 48.62], [0.38, 4.6, 48.62], [3.71, 5.49, 48.12], [1.2, 0.49, 48.12], [4.83, 2.0, 47.76], [2.32, 7.0, 47.76], [3.55, 8.52, 47.43], [1.04, 3.52, 47.43], [0.33, 9.09, 47.11], [2.83, 4.08, 47.11], [2.06, 1.6, 46.71], [4.57, 6.61, 46.71], [3.69, 2.33, 46.31], [1.18, 7.34, 46.31], [2.65, 8.84, 45.87], [0.15, 3.83, 45.87], [3.66, 5.2, 45.37], [1.16, 0.19, 45.37], [4.37, 1.1, 45.07], [1.86, 6.11, 45.07], [0.47, 8.3, 44.53], [2.97, 3.29, 44.53], [1.17, 4.21, 44.17], [3.67, 9.22, 44.17], [2.15, 0.63, 43.67], [4.66, 5.63, 43.67], [1.17, 7.07, 43.32], [3.67, 2.06, 43.32], [2.86, 7.75, 42.92], [0.36, 2.74, 42.92], [4.48, 0.28, 42.53], [1.98, 5.29, 42.53], [1.17, 0.96, 42.14], [3.68, 5.97, 42.14], [0.19, 7.38, 41.75], [2.7, 2.38, 41.75], [1.18, 3.89, 41.31], [3.69, 8.9, 41.31], [1.91, 9.79, 40.94], [4.42, 4.78, 40.94], [2.93, 6.88, 40.4], [0.43, 1.87, 40.4], [3.66, 2.76, 40.03], [1.16, 7.77, 40.03], [4.65, 9.28, 39.59], [2.15, 4.27, 39.59], [3.67, 5.69, 39.2], [1.17, 0.68, 39.2], [0.36, 6.37, 38.8], [2.86, 1.36, 38.8], [1.98, 8.92, 38.41], [4.48, 3.91, 38.41], [3.68, 9.6, 38.02], [1.17, 4.59, 38.02], [2.7, 6.0, 37.63], [0.19, 0.99, 37.63], [3.69, 2.51, 37.19], [1.18, 7.51, 37.19], [4.42, 8.4, 36.81], [1.91, 3.39, 36.81], [0.43, 5.5, 36.28], [2.93, 0.49, 36.28], [1.16, 1.38, 35.91], [3.66, 6.39, 35.91], [2.15, 7.9, 35.47], [4.65, 2.89, 35.47], [1.17, 4.31, 35.08], [3.67, 9.31, 35.08], [2.86, 4.99, 34.68], [0.36, 10.0, 34.68], [4.48, 7.54, 34.29], [1.98, 2.53, 34.29], [1.17, 8.22, 33.89], [3.66, 3.23, 33.92], [0.23, 4.65, 33.53], [2.68, 9.65, 33.55], [1.16, 1.04, 33.06], [3.73, 6.08, 32.96], [1.9, 7.03, 32.66], [4.36, 1.95, 32.77], [3.03, 4.18, 32.18], [0.4, 9.11, 32.18], [3.65, 0.04, 31.79], [1.25, 5.07, 31.77], [4.8, 6.35, 31.23], [2.15, 1.5, 31.36], [3.73, 2.87, 31.03], [1.16, 7.93, 30.94], [0.41, 3.59, 30.57], [2.52, 8.97, 30.51], [2.3, 6.22, 30.19], [4.57, 1.15, 30.28], [4.06, 6.57, 29.53], [1.15, 1.96, 29.9], [2.83, 3.16, 29.49], [4.82, 8.21, 29.42], [3.05, 9.7, 28.81], [1.94, 4.79, 28.83], [0.2, 5.49, 28.53], [1.53, 1.02, 28.29]], "relaxed_positions_A": [[1.16, 1.18, 7.38], [3.84, 3.85, 7.38], [5.0, 2.51, 8.34], [2.5, 0.01, 8.34], [3.5, 1.51, 9.23], [1.5, 3.51, 9.23], [1.07, 1.08, 10.06], [3.94, 3.93, 10.06], [2.5, 2.51, 10.95], [5.01, 0.0, 10.97], [1.08, 3.93, 11.88], [3.93, 1.08, 11.88], [3.49, 3.49, 12.63], [1.52, 1.52, 12.63], [2.5, 0.0, 13.58], [0.0, 2.5, 13.58], [0.99, 4.02, 14.53], [4.02, 0.99, 14.53], [3.57, 3.57, 15.25], [1.44, 1.44, 15.25], [0.0, 0.0, 16.19], [2.5, 2.5, 16.19], [3.57, 1.44, 17.13], [1.44, 3.57, 17.13], [0.99, 0.99, 17.85], [4.02, 4.02, 17.85], [0.0, 2.5, 18.8], [2.5, 0.0, 18.8], [3.49, 1.52, 19.76], [1.52, 3.49, 19.76], [1.07, 1.07, 20.48], [3.94, 3.94, 20.48], [2.5, 2.5, 21.42], [0.0, 0.0, 21.42], [1.1, 3.96, 22.32], [3.9, 1.04, 22.33], [3.48, 3.41, 23.19], [1.48, 1.52, 23.06], [2.52, 0.03, 23.97], [4.97, 2.38, 24.11], [0.97, 3.91, 24.95], [4.22, 0.67, 24.9], [3.66, 3.23, 26.12], [1.61, 1.26, 25.72], [0.36, 9.84, 26.66], [2.52, 2.14, 27.03], [3.88, 0.92, 27.47], [1.28, 3.42, 27.5], [1.16, 6.19, 7.38], [3.84, 8.86, 7.38], [5.0, 7.52, 8.34], [2.5, 5.02, 8.34], [3.5, 6.52, 9.23], [1.5, 8.52, 9.23], [1.07, 6.09, 10.06], [3.94, 8.94, 10.06], [2.5, 7.51, 10.95], [5.01, 5.01, 10.97], [1.08, 8.94, 11.88], [3.93, 6.09, 11.88], [3.49, 8.5, 12.63], [1.52, 6.53, 12.63], [2.5, 5.01, 13.58], [0.0, 7.51, 13.58], [0.99, 9.03, 14.53], [4.02, 5.99, 14.53], [3.57, 8.58, 15.25], [1.44, 6.44, 15.25], [0.0, 5.01, 16.19], [2.5, 7.51, 16.19], [3.57, 6.44, 17.13], [1.44, 8.58, 17.13], [0.99, 5.99, 17.85], [4.02, 9.03, 17.85], [0.0, 7.51, 18.8], [2.5, 5.01, 18.8], [3.49, 6.53, 19.76], [1.52, 8.5, 19.76], [1.07, 6.08, 20.48], [3.94, 8.95, 20.48], [2.5, 7.51, 21.42], [0.0, 5.01, 21.42], [1.1, 8.98, 22.35], [3.91, 6.03, 22.36], [3.5, 8.43, 23.16], [1.48, 6.52, 23.07], [2.39, 4.97, 23.98], [4.98, 7.42, 24.13], [1.25, 8.82, 24.99], [3.94, 5.81, 24.99], [4.0, 8.17, 26.02], [1.35, 6.33, 25.71], [4.93, 4.8, 26.63], [2.54, 7.31, 26.62], [3.1, 5.97, 27.65], [1.84, 8.58, 27.6], [2.87, 9.61, 48.53], [0.36, 4.61, 48.52], [3.69, 5.5, 48.03], [1.19, 0.5, 48.03], [4.81, 2.01, 47.67], [2.31, 7.01, 47.67], [3.53, 8.53, 47.34], [1.03, 3.53, 47.34], [0.31, 9.1, 47.02], [2.82, 4.09, 47.02], [2.05, 1.61, 46.62], [4.56, 6.62, 46.62], [3.67, 2.34, 46.22], [1.17, 7.35, 46.22], [2.64, 8.85, 45.78], [0.14, 3.84, 45.78], [3.65, 5.21, 45.28], [1.14, 0.2, 45.28], [4.36, 1.11, 44.97], [1.85, 6.12, 44.97], [0.45, 8.31, 44.44], [2.96, 3.3, 44.44], [1.15, 4.22, 44.08], [3.66, 9.23, 44.08], [2.14, 0.64, 43.58], [4.64, 5.64, 43.58], [1.15, 7.08, 43.23], [3.66, 2.07, 43.23], [2.85, 7.76, 42.83], [0.35, 2.75, 42.83], [4.47, 0.29, 42.44], [1.97, 5.3, 42.44], [1.16, 0.97, 42.04], [3.66, 5.98, 42.04], [0.18, 7.39, 41.66], [2.68, 2.39, 41.66], [1.17, 3.9, 41.22], [3.67, 8.91, 41.22], [1.9, 9.79, 40.84], [4.4, 4.79, 40.84], [2.92, 6.89, 40.31], [0.41, 1.88, 40.31], [3.65, 2.77, 39.94], [1.14, 7.78, 39.94], [4.64, 9.29, 39.5], [2.13, 4.28, 39.5], [3.66, 5.7, 39.11], [1.15, 0.69, 39.11], [0.35, 6.38, 38.71], [2.85, 1.37, 38.71], [1.97, 8.93, 38.32], [4.47, 3.92, 38.32], [3.66, 9.61, 37.92], [1.16, 4.6, 37.92], [2.68, 6.01, 37.54], [0.18, 1.0, 37.54], [3.67, 2.51, 37.09], [1.17, 7.52, 37.09], [4.4, 8.41, 36.72], [1.9, 3.4, 36.72], [0.41, 5.51, 36.19], [2.92, 0.5, 36.19], [1.14, 1.39, 35.82], [3.65, 6.4, 35.82], [2.13, 7.91, 35.38], [4.64, 2.9, 35.38], [1.15, 4.32, 34.99], [3.66, 9.32, 34.99], [2.85, 5.0, 34.59], [0.35, 10.01, 34.59], [4.47, 7.55, 34.2], [1.97, 2.54, 34.2], [1.15, 8.22, 33.8], [3.65, 3.23, 33.84], [0.22, 4.67, 33.43], [2.67, 9.67, 33.44], [1.15, 0.98, 33.01], [3.72, 6.01, 32.94], [1.91, 7.02, 32.59], [4.4, 1.96, 32.69], [3.02, 4.2, 32.09], [0.38, 9.14, 32.11], [3.65, 0.14, 31.74], [1.28, 5.17, 31.71], [4.76, 6.36, 31.2], [2.15, 1.53, 31.35], [3.77, 2.91, 30.96], [1.14, 7.97, 30.86], [0.46, 3.62, 30.51], [2.55, 8.99, 30.5], [2.25, 6.25, 30.15], [4.56, 1.15, 30.2], [4.01, 6.58, 29.51], [1.17, 1.96, 29.87], [2.89, 3.13, 29.39], [4.8, 8.24, 29.39], [3.15, 9.75, 28.85], [1.88, 4.75, 28.88], [0.25, 5.61, 28.48], [1.57, 0.97, 28.3]], "largest_force_eV_per_A": 0.044}, "run_times": ["structure search with the learned potential PET-MAD and D3 (196 atoms): 591 s on 16 vCPUs (AMD EPYC).", "r²SCAN+rVV10 potentials and edges of a bulk crystal in our DFT code, 2 runs (12 to 20 atoms): 9 to 50 s each on 16 vCPUs (Intel Xeon).", "HSE06 band edges of a bulk crystal in our DFT code (12 atoms): 13 s on 16 vCPUs (AMD EPYC).", "HSE06 band edges of a bulk crystal in our DFT code (20 atoms): 26 s on 60 vCPUs (Intel Xeon).", "r²SCAN+rVV10 relaxation of a slab in our DFT code, 5 runs (96 to 196 atoms): 65 to 1,756 s each on 16 vCPUs (AMD EPYC, Intel Xeon).", "r²SCAN+rVV10 single point of a slab in our DFT code, 5 runs (96 to 196 atoms): 47 to 575 s each on 16 vCPUs (AMD EPYC, Intel Xeon)."]}